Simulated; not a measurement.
{"material": "Fm-3m ZrN(100) on P-3m1 SnSe₂(0001)", "family": "metals on semiconductors and insulators", "design": {"substrate": "SnSe2", "film": "ZrN", "fit": 1}, "method": "One abrupt interface between two stoichiometric slabs in vacuum, at 0 K, with the film strained to the substrate. Indices are on the axes of each space group's standard setting. Each crystal was relaxed beforehand in r²SCAN+rVV10 in VASP. The learned potential PET-MAD ranked its faces and endings, and with D3 chose the arrangement, and but for magnetic metals and some other magnets set the film's thinning and inner displacements and each slab's far face, which DFT holds as they are. r²SCAN+rVV10 in our DFT code (PAW, 480 eV, dipole correction) relaxed up to 6 Å on each side of the interface, and the same atoms of each slab alone, for up to three pairs of endings. The values are those of the pair with the highest work of separation less the cost of its two cuts, which is the potential's less what the bare slabs gain in DFT. Band edges are those of the unstrained bulk crystals in HSE06, plus any spin–orbit shift from r²SCAN in VASP, lined up by the atoms' potentials in each slab's middle, and followed to the interface along any field there.", "check_against_measurements": {"summary": "The barriers were compared with published measurements on 249 pairs, whatever face was measured and with a pair's two barriers related by its measured gap, and were 0.45 eV off for electrons and 0.53 for holes (root mean square), with the largest misses on wide gaps. Their differences between two substrates under one metal beat predicting none, though for electrons only narrowly without the gaps of over 5 eV, but those between two metals on one substrate didn't: they were 0.44 eV off against 0.38, though 70% of those measured at 0.2 eV or more had the right sign. The works were compared with those of 62 pairs, mostly from liquid drops on ceramics or glass and then raised by 28% (the median by which the solid metals' calculated surface energies exceed their liquids' measured surface tensions), and were 0.76 J/m² too high on average, most of all on nitrides, SiC and diamond, and their differences were worse than predicting none (1.04 against 0.54 J/m²). The dipole is unchecked. Where two metals' barriers were calculated to differ by 0.65 eV or more, the measured difference was typically a third of that, so a ranking of metals is the calculation's, and may not hold in real contacts. The 25 electron barriers that were calculated at 0.6 eV or less, with 1.5 eV or more for holes, were 0.5 eV too low on average. About a fifth of the library was added after this comparison: most of its magnets, ordered alloys and semimetals, every crystal of over 24 atoms, and those with Pr, Nd or a noble gas. Eleven electron barriers with those metals, seven of them Cr's, were then 0.77 eV off, or 0.43 without Cr on BN, which was 2.2 eV too low. Three more were stopped unfinished.", "properties": {"electron barrier": {"bar": "missed, with an error in a change of substrate of 0.63 eV, against a bar of 0.40 and 1.31 for predicting no change", "least_change_taken_as_resolved": "0.65 eV"}, "hole barrier": {"bar": "missed, with an error in a change of substrate of 0.80 eV, against a bar of 0.40 and 1.71 for predicting no change", "least_change_taken_as_resolved": "0.8 eV"}}, "failed": {"a barrier's change between two metals on one substrate": "an error of 0.44 eV, against a bar of 0.40 and 0.38 for predicting no change", "work of separation": "an error in a change of 1.04 J/m², against a bar of 0.45 and 0.54 for predicting no change"}}, "known_limit": "Against measurements of liquid metals on crystals with a gap, this method's works of separation did worse than predicting no change. They are those of ideal, clean faces, and can be many times the measured ones, above all on diamond, SiC and nitrides.", "warnings": ["Nothing tests how far the two crystals would react in time, or whether this interface could be grown. Other faces, endings or oxygen contents can give very different values."], "caution": "Some of these results are doubtful; see the notes after them.", "substrate": {"formula": "SnSe2", "space_group": "P-3m1", "lattice_lengths_A": [3.835, 3.835, 6.22], "face": "(0001)", "cells_in_the_ending": 1, "outer_planes_before_relaxing": "Se, Sn at 1.6 Å", "on_the_relaxed_bare_face": "each element's outermost atom lies at a depth of 0.0 Å for Se and 1.6 Å for Sn", "hse06_gap_eV": 1.27, "r2scan_rvv10_gap_without_spin_orbit_coupling_eV": 0.89, "spin_orbit_coupling_included": true, "bare_ionisation_energy_eV": 6.45, "bare_electron_affinity_eV": 5.18}, "film": {"formula": "ZrN", "space_group": "Fm-3m", "lattice_lengths_A": [4.58, 4.58, 4.58], "face": "(100)", "cells_in_the_ending": 1, "outer_planes_before_relaxing": "ZrN, ZrN at 2.3 Å", "on_the_relaxed_bare_face": "each element's outermost atom lies at a depth of 0.0 Å for N and 0.2 Å for Zr", "note": "The lattice lengths are the unstrained crystal's, and the bare levels the strained film's.", "bare_work_function_eV": 2.2}, "fit": "6 cells of ZrN(100) on 5 of SnSe₂(0001), with [01-1] along [1-100], in 63.7 Å² and 132 atoms; the film is strained by +2.5% and −1.3% in the plane and +0.0% along its normal", "values": {"electron_barrier_eV": 0.13, "hole_barrier_eV": 1.14, "work_of_separation_J_per_m2": 1.62, "shortest_distance_across_A": 2.7, "interface_dipole_eV": -3.11}, "standard_errors": {"electron_barrier_eV": 0.2, "hole_barrier_eV": 0.2, "interface_dipole_eV": 0.2}, "definitions": {"electron_barrier_eV": "The substrate's conduction edge less the Fermi level.", "hole_barrier_eV": "The Fermi level less the substrate's valence edge.", "work_of_separation_J_per_m2": "The energy to part the interface into two relaxed slabs, with the film still strained.", "shortest_distance_across_A": "The shortest distance between an atom of the substrate and one of the film.", "interface_dipole_eV": "How far joining raises the film's levels against the substrate's, from where a common vacuum level puts them.", "standard_errors": "Rough allowances for tied endings, a field in a slab, charge in r²SCAN's bands or a semimetal's gap on the k-mesh. They aren't statistical, and leave out the method's own error."}, "search": ["the learned potential PET-MAD, with D3's dispersion, relaxed 32 placings, and has a work of separation of 1.58 J/m² for this one", "SnSe₂ ends, before relaxing and in one cell of its face, in Se, Sn at 1.6 Å", "ZrN ends, before relaxing and in one cell of its face, in ZrN, ZrN at 2.3 Å"], "other_endings": [], "bonding": "shortest distance across 2.70 Å (Zr–Se, the film's atom first); contacts within 1.17 times their covalent radii and 0.7 Å of both atoms' shortest: Zr–Se 11.0 per nm² at 2.70–3.08 Å", "structure": {"cell_A": [[0.0, 6.642, 0.0], [-9.586, -3.321, 0.0], [0.0, 0.0, 50.4]], "symbols": "Se Sn Se Se Sn Se Se Sn Se Se Sn Se Se Sn Se Se Sn Se Se Sn Se Se Sn Se Se Sn Se Se Sn Se Se Sn Se Se Sn Se Se Sn Se Se Sn Se Se Sn Se Se Sn Se Se Sn Se Se Sn Se Se Sn Se Se Sn Se Zr N Zr N Zr N Zr N Zr N Zr N Zr N Zr N Zr N Zr N Zr N Zr N Zr N Zr N Zr N Zr N Zr N Zr N Zr N Zr N Zr N Zr N Zr N Zr N Zr N Zr N Zr N Zr N Zr N Zr N Zr N Zr N Zr N Zr N Zr N Zr N", "substrate_atoms": 60, "positions_from_the_learned_potential_A": [[-5.74, 1.11, 7.26], [-7.66, 0.0, 8.83], [-7.66, 2.22, 10.4], [-5.75, 1.11, 13.43], [-7.67, -0.0, 15.01], [-7.67, 2.21, 16.58], [-5.75, 1.11, 19.65], [-7.67, -0.0, 21.23], [-7.67, 2.21, 22.8], [-5.76, 1.07, 25.73], [-7.66, -0.03, 27.26], [-7.62, 2.12, 29.04], [-1.91, 1.11, 7.26], [-3.83, 0.0, 8.83], [-3.83, 2.22, 10.4], [-1.92, 1.11, 13.43], [-3.83, -0.0, 15.01], [-3.83, 2.21, 16.58], [-1.92, 1.11, 19.65], [-3.83, -0.0, 21.23], [-3.83, 2.21, 22.8], [-1.96, 1.13, 25.65], [-3.79, -0.01, 27.23], [-3.79, 2.17, 28.93], [-3.83, 4.43, 7.26], [-5.74, 3.32, 8.83], [-5.75, -1.1, 10.4], [-3.83, 4.43, 13.43], [-5.75, 3.32, 15.01], [-5.75, -1.11, 16.58], [-3.83, 4.43, 19.65], [-5.75, 3.32, 21.23], [-5.75, -1.11, 22.8], [-3.84, 4.39, 25.73], [-5.81, 3.31, 27.23], [-5.81, -1.15, 28.93], [-7.66, -2.21, 7.26], [-9.58, -3.32, 8.83], [-9.58, -1.1, 10.4], [-7.67, -2.21, 13.43], [0.0, 0.0, 15.01], [0.0, 2.21, 16.58], [-7.67, -2.21, 19.65], [0.0, 0.0, 21.23], [0.0, 2.21, 22.8], [-7.64, -2.19, 25.65], [-0.01, 0.02, 27.17], [-0.01, 2.25, 28.92], [-9.58, 1.11, 7.26], [-1.91, 3.32, 8.83], [-1.91, 5.54, 10.4], [0.0, 4.43, 13.43], [-1.92, 3.32, 15.01], [-1.92, 5.53, 16.58], [0.0, 4.43, 19.65], [-1.92, 3.32, 21.23], [-1.92, 5.53, 22.8], [-0.01, 4.33, 25.72], [-1.94, 3.29, 27.27], [-1.97, 5.44, 29.04], [-1.62, 0.44, 42.95], [-0.02, 2.1, 43.14], [-0.02, 5.42, 40.77], [-1.62, 0.44, 40.8], [-1.62, 0.44, 38.5], [-3.22, 5.42, 38.5], [-0.02, 5.42, 36.21], [-1.62, 0.44, 36.21], [-1.61, 0.43, 33.92], [-0.02, 5.42, 33.8], [-0.02, 5.41, 31.5], [-1.61, 0.47, 31.7], [-1.62, 3.76, 42.95], [-0.02, 5.42, 43.14], [-0.02, 2.1, 40.77], [-1.62, 3.76, 40.8], [-1.62, 3.76, 38.5], [-3.22, 2.1, 38.5], [-0.02, 2.1, 36.21], [-1.62, 3.76, 36.21], [-1.62, 3.77, 33.93], [-0.02, 2.1, 33.88], [-0.02, 2.1, 31.62], [-1.62, 3.72, 31.7], [-4.81, 0.44, 42.95], [-3.21, 2.1, 43.14], [-3.22, 5.42, 40.77], [-4.81, 0.44, 40.8], [-4.81, 0.44, 38.5], [-6.41, -1.22, 38.5], [-3.22, 5.42, 36.21], [-4.81, 0.44, 36.21], [-4.81, 0.44, 33.93], [-3.21, 5.42, 33.84], [-3.21, 5.41, 31.58], [-4.81, 0.44, 31.69], [-4.81, 3.76, 42.95], [-3.21, 5.42, 43.14], [-3.22, 2.1, 40.77], [-4.81, 3.76, 40.8], [-4.81, 3.76, 38.5], [-6.41, 2.1, 38.5], [-3.22, 2.1, 36.21], [-4.81, 3.76, 36.21], [-4.81, 3.76, 33.93], [-3.21, 2.1, 33.87], [-3.23, 2.1, 31.62], [-4.82, 3.76, 31.69], [-8.01, 0.44, 42.95], [-6.41, 2.1, 43.14], [-6.41, -1.22, 40.77], [-8.01, 0.44, 40.8], [-8.01, 0.44, 38.5], [-0.02, 2.1, 38.5], [-6.41, -1.22, 36.21], [-8.01, 0.44, 36.21], [-8.01, 0.44, 33.93], [-6.41, -1.22, 33.86], [-6.4, -1.23, 31.62], [-8.01, 0.4, 31.7], [-8.01, 3.76, 42.95], [-6.41, -1.22, 43.14], [-6.41, 2.1, 40.77], [-8.01, 3.76, 40.8], [-8.01, 3.76, 38.5], [-0.02, 5.42, 38.5], [-6.41, 2.1, 36.21], [-8.01, 3.76, 36.21], [-8.01, 3.75, 33.92], [-6.42, 2.1, 33.84], [-6.42, 2.09, 31.58], [-8.01, 3.79, 31.7]], "relaxed_positions_A": [[-5.74, 1.11, 7.26], [-7.66, 0.0, 8.83], [-7.66, 2.22, 10.4], [-5.75, 1.11, 13.43], [-7.67, 0.0, 15.01], [-7.67, 2.21, 16.58], [-5.75, 1.11, 19.65], [-7.67, 0.0, 21.23], [-7.67, 2.21, 22.8], [-5.78, 1.05, 25.77], [-7.65, 0.0, 27.38], [-7.72, 2.16, 29.11], [-1.91, 1.11, 7.26], [-3.83, 0.0, 8.83], [-3.83, 2.22, 10.4], [-1.92, 1.11, 13.43], [-3.83, 0.0, 15.01], [-3.83, 2.21, 16.58], [-1.92, 1.11, 19.65], [-3.83, 0.0, 21.23], [-3.83, 2.21, 22.8], [-1.92, 1.14, 25.74], [-3.81, -0.01, 27.28], [-3.82, 2.18, 29.04], [-3.83, 4.43, 7.26], [-5.74, 3.32, 8.83], [-5.75, -1.1, 10.4], [-3.83, 4.43, 13.43], [-5.75, 3.32, 15.01], [-5.75, -1.11, 16.58], [-3.83, 4.43, 19.65], [-5.75, 3.32, 21.23], [-5.75, -1.11, 22.8], [-3.83, 4.37, 25.76], [-5.79, 3.31, 27.28], [-5.79, -1.15, 29.04], [-7.66, -2.21, 7.26], [-9.58, -3.32, 8.83], [-9.58, -1.1, 10.4], [-7.67, -2.21, 13.43], [0.0, 0.0, 15.01], [0.0, 2.21, 16.58], [-7.67, -2.21, 19.65], [0.0, 0.0, 21.23], [0.0, 2.21, 22.8], [-7.69, -2.18, 25.75], [-0.01, 0.01, 27.22], [-0.01, 2.17, 28.99], [-9.58, 1.11, 7.26], [-1.91, 3.32, 8.83], [-1.91, 5.54, 10.4], [0.0, 4.43, 13.43], [-1.92, 3.32, 15.01], [-1.92, 5.53, 16.58], [0.0, 4.43, 19.65], [-1.92, 3.32, 21.23], [-1.92, 5.53, 22.8], [-0.01, 4.37, 25.82], [-1.96, 3.32, 27.38], [-1.87, 5.47, 29.12], [-1.62, 0.44, 43.01], [-0.02, 2.1, 43.21], [-0.02, 5.42, 40.83], [-1.62, 0.44, 40.87], [-1.62, 0.44, 38.56], [-3.22, 5.42, 38.56], [-0.02, 5.42, 36.27], [-1.62, 0.44, 36.27], [-1.61, 0.44, 34.0], [-0.02, 5.42, 33.85], [-0.02, 5.41, 31.55], [-1.62, 0.47, 31.79], [-1.62, 3.76, 43.01], [-0.02, 5.42, 43.21], [-0.02, 2.1, 40.83], [-1.62, 3.76, 40.87], [-1.62, 3.76, 38.56], [-3.22, 2.1, 38.56], [-0.02, 2.1, 36.27], [-1.62, 3.76, 36.27], [-1.62, 3.76, 34.0], [-0.02, 2.1, 33.93], [-0.02, 2.09, 31.68], [-1.62, 3.73, 31.79], [-4.81, 0.44, 43.01], [-3.21, 2.1, 43.21], [-3.22, 5.42, 40.83], [-4.81, 0.44, 40.87], [-4.81, 0.44, 38.56], [-6.41, -1.22, 38.56], [-3.22, 5.42, 36.27], [-4.81, 0.44, 36.27], [-4.81, 0.44, 34.0], [-3.21, 5.42, 33.88], [-3.21, 5.42, 31.64], [-4.81, 0.45, 31.8], [-4.81, 3.76, 43.01], [-3.21, 5.42, 43.21], [-3.22, 2.1, 40.83], [-4.81, 3.76, 40.87], [-4.81, 3.76, 38.56], [-6.41, 2.1, 38.56], [-3.22, 2.1, 36.27], [-4.81, 3.76, 36.27], [-4.81, 3.76, 34.0], [-3.22, 2.1, 33.92], [-3.22, 2.09, 31.67], [-4.82, 3.77, 31.8], [-8.01, 0.44, 43.01], [-6.41, 2.1, 43.21], [-6.41, -1.22, 40.83], [-8.01, 0.44, 40.87], [-8.01, 0.44, 38.56], [-0.02, 2.1, 38.56], [-6.41, -1.22, 36.27], [-8.01, 0.44, 36.27], [-8.02, 0.44, 34.0], [-6.41, -1.22, 33.92], [-6.41, -1.23, 31.67], [-8.01, 0.41, 31.79], [-8.01, 3.76, 43.01], [-6.41, -1.22, 43.21], [-6.41, 2.1, 40.83], [-8.01, 3.76, 40.87], [-8.01, 3.76, 38.56], [-0.02, 5.42, 38.56], [-6.41, 2.1, 36.27], [-8.01, 3.76, 36.27], [-8.01, 3.76, 34.0], [-6.41, 2.1, 33.88], [-6.42, 2.09, 31.64], [-8.01, 3.79, 31.79]], "largest_force_eV_per_A": 0.074}, "notes_on_the_results": {"warnings": ["The Fermi level has reached r²SCAN's own conduction band, whose carriers hold it back, so the barriers are less sure. The edges are read just behind the relaxed atoms."]}, "run_times": ["structure search with the learned potential PET-MAD and D3 (132 atoms): 271 s on 16 vCPUs (AMD EPYC).", "r²SCAN+rVV10 potentials and edges of a bulk crystal in our DFT code (3 atoms): 5 s on 16 vCPUs (Intel Xeon).", "HSE06 band edges of a bulk crystal in our DFT code (3 atoms): 6 s on 16 vCPUs (AMD EPYC).", "r²SCAN+rVV10 relaxation of a slab in our DFT code, 3 runs (60 to 132 atoms): 63 to 558 s each on 16 vCPUs (AMD EPYC).", "r²SCAN+rVV10 single point of a slab in our DFT code (132 atoms): 252 s on 60 vCPUs (Intel Xeon).", "r²SCAN+rVV10 single point of a slab in our DFT code, 2 runs (60 to 72 atoms): 61 to 103 s each on 16 vCPUs (AMD EPYC)."]}